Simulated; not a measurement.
{"reaction": "IrF6 + Si2H6 → IrHF5 + SiH3SiH2F", "what": "Exchange of ligands in the gas: F on Ir changes places with H on the Si of Si2H6.", "about": "One reaction of two uncharged molecules in the gas. The first is a precursor for atomic layer or chemical vapour deposition, a fragment of one or the product of its earlier exchanges, and the other a co-reactant, etchant, by-product or radical that it may meet. Such reactions run where doses overlap, and are only analogues of those on a surface. The reaction was listed by rule, so the same pair may react faster in another way, and its molecules may never have been made. Each is taken as a monomer, though some, such as BH3 and many of Al's, dimerise. Formulas show which atoms are joined, and no multiple bonds.", "method": {"program": "PySCF 2.15.1, in Gaussian basis sets with density fitting. Elements beyond Kr have scalar-relativistic core potentials, and lighter ones no relativity.", "search": "The learned potential OrbMol-v2 searched each molecule's shapes, conformers and spins. It sought the path from random guesses with the bonds half made, and by drawing the free molecules together, and followed each saddle down on both sides. Isomers of one complex are taken to interconvert freely.", "structures": "The lowest few forms of each molecule and the lowest path's saddles were relaxed in ωB97X-D3(BJ), in def2-TZVP with def2-SVP on C and H. So were that path's intermediates, and the reactants' complex and the deepest one where the potential binds them by over 34 kJ/mol, in one whole spin. That functional also gave the harmonic vibrations (by finite differences), the dipoles, the Mayer bond orders and the Hirshfeld charges, whose free atoms are spherical, spin-restricted Hartree–Fock ones.", "energies": "Single points on those structures in def2-TZVPD, with no counterpoise correction. ωB97M-V is the main method, and each molecule has the spin that is lowest in it. Open shells are unrestricted, and so is a singlet saddle, pair's complex or molecule with a partly filled d shell, where ωB97X-D3(BJ) finds that lower. Those states were tested for stability only in that functional, from which the others start. The d⁰ molecules of Cr, Ru and Os were tested too, unless a doubt says otherwise, but are taken as open shells only where all four functionals prefer that by 8 kJ/mol or more, since exact exchange favours it. Other singlet molecules are restricted and untested. r²SCAN has no exact exchange, and usually puts barriers too low. Spin–orbit coupling is left out, but for the levels of free O, OH and halogen atoms, which are from separate first-order PBE0 runs in our DFT code.", "CCSD(T)": "On restricted Hartree–Fock orbitals with a frozen core, in def2-TZVPP, plus MP2's change on going to def2-QZVPP. It isn't extrapolated to a complete basis. Transition metals' outer s and p shells, and the d shells of Ga to Br and In to I, are correlated in these valence bases with no counterpoise correction, which overbinds their saddles and complexes (by up to 26 kJ/mol, or 39%, in a few tests in MP2).", "thermal_terms": "Ideal gases at 1 bar, of rigid rotors with unscaled harmonic vibrations, each in one conformer. The entropy of modes under about 100 cm⁻¹ is damped by Grimme's formula. All the methods share these terms."}, "known_errors": ["Against measurements on small molecules, ωB97M-V missed three of our five marks. Its reaction enthalpies are off by 7 kJ/mol on average (8%) in 27 cases with no transition metal, which passed, and by 20 (24%) in 14 with one, which missed. Its 16 rates of abstraction are off threefold on average, which passed. Its 12 other rates are off twentyfold, and their changes between like cases by 106%, which missed. The worst are its only two of transition metals: Ti(NMe2)4 with NH3 is ten million times too slow, for no known reason, and Fe(CO)4 with H2, which changes spin, 20,000 times too fast. Its 20 activation energies are off by 7 kJ/mol (42%), which missed. In that order CCSD(T), which lacks that Ti case, is off by 6%, 16%, elevenfold, eightfold and 21%. Four more cases have no calculated rate. Nearly all the rates are of silanes and germanes, and none is of Mo, W, Ru, Rh or Ir, nor of an exchange between centres, a silylation, an addition to an oxo or a transfer of O.", "In 47 random cases with a rate, most of them small, a separate search from other random starts gave one over ten times higher in 1 (2%), by 300,000 times, and over ten times lower in 2.", "DFT refines only the potential's lowest saddle for a stage, unless that fails. "], "molecules": {"IrF6": {"spin": "quartet", "reacting_bonds": ["Ir–F 1.83 Å, order 0.96"], "charges_e": ["Ir +0.87"], "dipole_D": 0.0, "symmetry_number": 24}, "Si2H6": {"spin": "singlet", "reacting_bonds": ["Si–H 1.49 Å, order 0.95"], "charges_e": ["Si +0.20"], "dipole_D": 0.0, "symmetry_number": 6}, "IrHF5": {"spin": "quartet", "reacting_bonds": ["Ir–H 1.59 Å, order 0.88"], "charges_e": ["Ir +0.77"], "dipole_D": 2.1, "symmetry_number": 4}, "SiH3SiH2F": {"spin": "singlet", "reacting_bonds": ["Si–F 1.61 Å, order 1.06"], "charges_e": ["Si +0.33"], "dipole_D": 1.31, "symmetry_number": 1}}, "reaction_enthalpy_at_298_K_kJ_mol": {"ωB97M-V": -133.3, "PW6B95-D3(BJ)": -127.5, "PBE0-D3(BJ)": -122.2, "r²SCAN-D4": -109.6, "CCSD(T)": -138.0, "range": "28.4 kJ/mol, 23% of their mean size", "signs": "agree"}, "of_which_zero_point_kJ_mol": 0.5, "reaction_entropy_at_298_K_J_mol_K": 49.0, "ωB97M-V_reaction_free_energy_at_1_bar_kJ_mol": {"100 °C": -151.1, "200 °C": -155.3, "300 °C": -159.3, "400 °C": -163.2}, "paths": [{"whole_spin": "quartet", "tries": 240, "path": "None was found, which doesn't show that the reaction is slow.", "lowest_complexes_found": [{"what": "the reactants' complex", "enthalpy_over_the_free_reactants_at_298_K_kJ_mol": {"ωB97M-V": -83.0, "PW6B95-D3(BJ)": -74.0, "PBE0-D3(BJ)": -49.6, "r²SCAN-D4": -18.3, "range": "64.7 kJ/mol, 115% of their mean size", "signs": "agree"}, "entropy_at_298_K_J_mol_K": -119.3, "parting": ["Ir–F 1.98 Å, order 0.49", "Si–H 1.48 Å, order 0.96"], "forming": ["Ir–H 3.38 Å, order 0.00", "Si–F 1.97 Å, order 0.46"], "other_bonds_between_the_two": ["F–Si 1.98 Å, order 0.45"], "charge_on_the_first_reactants_atoms_e": -0.18, "spin_on_them": 2.06}]}], "doubts": ["An open 5d shell has strong spin–orbit coupling, which is left out, and can move these energies by tens of kJ/mol."], "run_times": ["search over shapes, conformers and spins, with the learned potential OrbMol-v2, 4 runs (7 to 8 atoms): 16 to 36 s each on 4 vCPUs (Intel Xeon).", "ωB97X-D3(BJ) relaxations and vibrations, and single points in four functionals, in PySCF, 2 runs (7 atoms): 3,245 to 5,098 s each on 16 vCPUs (AMD EPYC).", "ωB97X-D3(BJ) relaxations and vibrations, and single points in four functionals, in PySCF, 2 runs (8 atoms): 60 to 95 s each on 4 vCPUs (AMD EPYC).", "search for a reaction's path, with the learned potential OrbMol-v2, 2 runs (15 atoms): 517 to 684 s each on 16 vCPUs (AMD EPYC).", "ωB97X-D3(BJ) relaxation of a complex, its vibrations, and single points in four functionals, in PySCF (15 atoms): 2,822 s on 16 vCPUs (AMD EPYC).", "CCSD(T) in a triple-zeta basis, and MP2 in that and a quadruple-zeta one, in PySCF, 2 runs (7 atoms): 3,029 to 3,116 s each on 16 vCPUs (AMD EPYC).", "CCSD(T) in a triple-zeta basis, and MP2 in that and a quadruple-zeta one, in PySCF, 2 runs (8 atoms): 59 to 89 s each on 4 vCPUs (AMD EPYC)."]}